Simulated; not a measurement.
{"series": "Local modes of an interstitial atom in hafnon, HfSiO₄", "what_changes": "the atom, with its charge", "about": "These values are gathered from the members' own records, and the series may have further members that aren't given here. A pair of members is compared in the methods that have both. The methods disagree on it if two put it in opposite orders, each by more than any stated margin, and it's otherwise too close to tell if one is within that margin. Signs are counted likewise. A percentage is null where the mean size is within the margin. Agreement between methods doesn't show that they're right.", "quantities": [{"quantity": "the harmonic wavenumber of the highest local vibrational mode of the defect's light atoms and their neighbours, in cm⁻¹", "methods_and_checks": ["Plane-wave PAW DFT in VASP, by finite displacements, in cells of 64 to 224 sites. Each method relaxes the defect itself, on one fixed lattice. A mode counts as local only outside the host's phonon bands, so a defect with none may still vibrate faster than one whose mode lies in a gap between them. Another method's value is for the mode that is highest in r²SCAN, though it may not be that method's own highest. It's r²SCAN's value times their ratio, which may be from a smaller cell or fewer k-points. A small v is a vacancy. For modes of H, r²SCAN passed a check against 43 measured lines, mostly stretches, in Si, Ge, III–V and II–VI compounds and oxides. Taking the anharmonic fundamental where one is given, it was 3.3% off on average and 12% at worst, and its changes between defects in one host were 15% off, with the right sign in all 61 that were over 3%. Ten of those stretches have only a harmonic value, which was 5% too high on average. With the same anharmonic shifts, HSE06 was about 4% off (mostly too high), PBEsol 6% (mostly too low) and RPBE 3%."], "members": [{"member": "H_i(+1)", "note": "In r²SCAN it lies 185% above the host's phonon bands. The light atom with the largest share is H (94%), which is nearest to O at 1.00 Å and Hf at 2.53 Å.", "r²SCAN": 3189.0, "HSE06": 3273.0, "PBEsol": 2806.0, "RPBE": 3003.0}, {"member": "H_i(-1)", "note": "In r²SCAN it lies 97% above the host's phonon bands. The light atom with the largest share is H (97%), which is nearest to Si at 1.60 Å and Si at 1.60 Å.", "r²SCAN": 2201.0, "HSE06": 2207.0, "PBEsol": 2182.0, "RPBE": 2189.0}], "agreement": {"margin": 10.0, "all methods": {"on_each_member's_sign": {"agree": 2, "disagree": 0}, "on_each_pair's_order": {"agree": 1, "disagree": 0}}, "HSE06 against r²SCAN": {"on_each_member's_sign": {"agree": 2, "disagree": 0}, "on_each_pair's_order": {"agree": 1, "disagree": 0}, "mean_difference": 45.0, "mean_absolute_difference_as_percent_of_the_mean_size": 1.7, "mean_absolute_difference_in_changes_between_members_as_percent_of_their_mean_size": 7.9}, "PBEsol against r²SCAN": {"on_each_member's_sign": {"agree": 2, "disagree": 0}, "on_each_pair's_order": {"agree": 1, "disagree": 0}, "mean_difference": -201.0, "mean_absolute_difference_as_percent_of_the_mean_size": 7.5, "mean_absolute_difference_in_changes_between_members_as_percent_of_their_mean_size": 36.8}, "RPBE against r²SCAN": {"on_each_member's_sign": {"agree": 2, "disagree": 0}, "on_each_pair's_order": {"agree": 1, "disagree": 0}, "mean_difference": -99.0, "mean_absolute_difference_as_percent_of_the_mean_size": 3.7, "mean_absolute_difference_in_changes_between_members_as_percent_of_their_mean_size": 17.6}}}]}